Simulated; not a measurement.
{"property": "nucleation of a metal on a surface: a small cluster, flat against heaped", "metal": "Zn", "atoms": 3, "substrate": "Si(111), with one H on each top Si atom", "series": ["Zn clusters on Si(111), with one H on each top Si atom, by the number of atoms", "Clusters of 3 atoms on Si(111), with one H on each top Si atom, by the metal", "Clusters of 3 Zn atoms, by the substrate"], "slab": "The slab was cut from the bulk crystal, with 3 bilayers and an H-capped back. The lowest bilayer and its H are held. Its cell has 72 atoms.", "method": "Plane-wave PAW DFT, with a dipole correction, a 2×2 k-mesh and 0.03 eV of Gaussian smearing, from which the energies are extrapolated to none. r²SCAN+rVV10 (cutoff 510 eV) chose the structures. PBEsol (510 eV) and rev-vdW-DF2 (510 eV) relaxed those again wherever they give a value, with no wider search. All are on r²SCAN+rVV10's lattice. In the DFT code each final energy had a search for lower electronic states with collinear spins, which doesn't try every magnetic order. There is no spin–orbit, zero-point or thermal term, and no vibrations were calculated. The free atom is in each method's lowest state, which needn't be the real atom's.", "search": "The learned potentials PET-MAD-S v1.6.0 and PET-OMat-S v1.0.0 (with D3) and a third one relaxed 370 random, grown and altered starts, and any that split or came within 4.3 Å of its periodic image was dropped. r²SCAN+rVV10 at 450 eV on a 1×1 k-mesh shifted off Γ began to relax 15 of their low structures, and went on with 8, of which 3 had the full settings. A potential also chose some of the relaxations' steps, but every structure here ends on DFT's own forces (at most 0.06 eV/Å, or 0.08 in the other relaxed methods).", "definitions": "A cluster is heaped if an atom sits on top of others, or stands over 1.2 Å above one and clearly further from the slab, so an upright one counts. Any other is called flat, and can be tilted, puckered or even three-dimensional. Either may be a saddle. One under which a bond of the slab has parted counts apart, as reacted. Reactions, alloying and defects weren't searched for. But for their difference, the energies are of the lower of flat and heaped, and a positive binding is a gain.", "known_errors": "This method missed our own marks against measurements. In r²SCAN+rVV10, dimers' binding on metals had a median error of 47% (0.09 eV; always guessing the measured median gives 34%), too strong in 6 of 14, with the right sign in 10 of 11 changes over 0.1 eV. Lone atoms' binding, nearly all on metals, had a median error of 26% (0.53 eV; always guessing the measured median gives 15%), too strong in 21 of 26, with the right sign in 48 of 62 changes over 0.1 eV. Whether the flat cluster of six is the lower gave the observed wetting in 50 of 59 pairs, and wrongly said 'wets' in 9 and 'does not wet' in 0, while guessing that metals alone are wetted gets 50. No nitride, silica or passivated face was among these. A search of twice the effort from another seed, on 25 random pairs of this sort, ended over 0.1 eV lower for 8 of 129 structures and as much higher for 1 (by at most 1.2 eV, or 11% of that one's binding against free atoms). It found 6 forms that the first hadn't, and missed 3. With a denser mesh (and a metal one layer thicker) or a wider sheet, the binding per atom of 12 clusters of four against free atoms moved by at most 0.09 eV (2%). Heaped less flat moved by at most 0.11 eV (10% of its mean size), but for one case whose new search missed the lowest heap, by 2.0 eV.", "doubts": ["Some of these results are doubtful; see the notes after them."], "energies_eV": {"binding per atom, against lone adatoms": {"r²SCAN+rVV10": 0.23, "PBEsol": 0.25, "rev-vdW-DF2": 0.09}, "binding of the last atom, against a lone adatom": {"r²SCAN+rVV10": 0.53, "PBEsol": 0.55, "rev-vdW-DF2": 0.23}, "energy per atom over the bulk metal": {"r²SCAN+rVV10": 1.36, "PBEsol": 1.26, "rev-vdW-DF2": 0.91}, "binding per atom, against free atoms": {"r²SCAN+rVV10": 0.33, "PBEsol": 0.33, "rev-vdW-DF2": 0.2}}, "agreement_on_the_sign": {"binding per atom, against lone adatoms": "all 3 methods agree"}, "forms_not_found": {"heaped": "Of the heaped structures that r²SCAN+rVV10 followed, 6 became flat."}, "structures_in_r²SCAN+rVV10": {"surface_cell_ang": [[11.53, 0.0], [-5.77, 9.99]], "flat": {"shape": "planar", "raised_atoms": 0, "distances_between_neighbours_ang": [2.66, 2.66, 2.66], "each_atom's_nearest_in_the_slab_ang": ["H 2.44", "H 2.44", "H 2.43"], "heights_over_the_clean_slab's_highest_atom_but_H_ang": [3.36, 3.35, 3.37], "largest_move_of_a_slab_atom_but_H_ang": 0.05, "bader_charge_e": 0.1, "atoms'_Hirshfeld_moments_muB": [0.0, 0.0, 0.0], "moment_of_the_cell_muB": 0.0, "highest_filled_and_lowest_empty_level_on_the_mesh_from_the_vacuum_eV": [-5.06, -3.77], "binding_within_the_cluster_lifted_off_and_frozen_eV": 0.47, "binding_of_that_frozen_cluster_to_the_slab_eV": 0.52, "distance_to_its_periodic_image_ang": 8.9, "atoms_from_its_middle_ang": ["Zn -1.34 0.75 0.00", "Zn 0.02 -1.53 -0.01", "Zn 1.32 0.79 0.01"], "nearest_slab_atoms_ang": ["H 0.01 0.02 -1.89", "H 1.93 -3.32 -1.86", "H -3.85 0.01 -1.86", "H -1.92 -3.32 -1.86", "H 1.93 3.35 -1.86", "H 3.86 0.01 -1.86", "H -1.92 3.35 -1.86"]}}, "lone_adatom": {"binding_against_the_free_atom_eV": {"r²SCAN+rVV10": 0.1, "PBEsol": 0.07, "rev-vdW-DF2": 0.1}, "in_r²SCAN+rVV10": {"each_atom's_nearest_in_the_slab_ang": ["H 3.08, H 3.08, H 3.08"], "heights_over_the_clean_slab's_highest_atom_but_H_ang": [3.6], "largest_move_of_a_slab_atom_but_H_ang": 0.01, "bader_charge_e": 0.03, "atoms'_Hirshfeld_moments_muB": [0.0], "moment_of_the_cell_muB": 0.0, "highest_filled_and_lowest_empty_level_on_the_mesh_from_the_vacuum_eV": [-4.99, -3.7]}}, "free_atom's_unpaired_electrons": {"r²SCAN+rVV10": 0.0, "PBEsol": 0.0, "rev-vdW-DF2": 0.0, "HSE06+D3(BJ)": 0.0}, "bulk_metal_cohesive_energy_eV": {"r²SCAN+rVV10": 1.69, "PBEsol": 1.58, "rev-vdW-DF2": 1.1}, "clean_slab_in_r²SCAN+rVV10": {"band_edges_from_the_vacuum_on_a_3x3_mesh_through_Gamma_eV": [-4.92, -3.63]}, "other_runs": "Those of the lone adatom, the clean slab and the other references are in this pair's record of two atoms, and each smaller cluster's in its own.", "notes_on_the_results": {"doubts": ["The lone adatom is only metastable. A separate search found one that stretches or opens a bond of the surface, and is more strongly bound by 0.44 eV in r²SCAN+rVV10 (81% of its binding) and 0.36 eV in PBEsol (83% of its binding)."]}, "run_times": ["relaxations with a learned potential, and not DFT, 3 runs (75 atoms): 1 to 5 s each on one shared H100.", "search for a cluster's structures on the learned potential PET-MAD-S v1.6.0 (75 atoms): 355 s on 8 vCPUs (AMD EPYC).", "search for a cluster's structures on the learned potential PET-OMat-S v1.0.0 (75 atoms): 335 s on 8 vCPUs (AMD EPYC).", "r²SCAN+rVV10 points of a first look at a cluster, in the DFT code, 4 runs (75 atoms): 53 to 130 s each on 8 vCPUs (AMD EPYC, AMD EPYC 9755, Intel Xeon).", "r²SCAN+rVV10 points of a first look at a cluster (first steps chosen on PET-MAD-S v1.6.0, corrected to them), in the DFT code, 6 runs (75 atoms): 73 to 293 s each on 8 vCPUs (AMD EPYC, AMD EPYC 9755, Intel Xeon).", "r²SCAN+rVV10 points of a first look at a cluster (first steps chosen on PET-OMat-S v1.0.0, corrected to them), in the DFT code, 5 runs (75 atoms): 66 to 140 s each on 8 vCPUs (AMD EPYC, AMD EPYC 9755).", "r²SCAN+rVV10 points that relax a cluster (first steps chosen on PET-OMat-S v1.0.0, corrected to them), in the DFT code, 2 runs (75 atoms): 59 to 134 s each on 8 vCPUs (AMD EPYC, Intel Xeon).", "r²SCAN+rVV10 points that relax a cluster (first steps chosen on PET-MAD-S v1.6.0, corrected to them), in the DFT code, 6 runs (75 atoms): 23 to 475 s each on 8 vCPUs (AMD EPYC 9755, Intel Xeon).", "r²SCAN+rVV10 points that relax a cluster, with the search for lower states (first steps chosen on PET-OMat-S v1.0.0, corrected to them), in the DFT code (75 atoms): 130 s on 16 vCPUs (Intel Xeon).", "r²SCAN+rVV10 points that relax a cluster, with the search for lower states (first steps chosen on PET-MAD-S v1.6.0, corrected to them), in the DFT code, 2 runs (75 atoms): 280 to 354 s each on 16 vCPUs (AMD EPYC 9755, Intel Xeon).", "PBEsol points that relax a cluster, with the search for lower states (first steps chosen on PET-OMat-S v1.0.0, corrected to them), in the DFT code (75 atoms): 76 s on 16 vCPUs (AMD EPYC).", "rev-vdW-DF2 points that relax a cluster, with the search for lower states (first steps chosen on PET-OMat-S v1.0.0, corrected to them), in the DFT code (75 atoms): 222 s on 16 vCPUs (Intel Xeon).", "r²SCAN+rVV10 single points of a cluster lifted off its slab, with the search for lower states, in the DFT code (3 atoms): 55 s on 8 vCPUs (AMD EPYC 9755)."]}